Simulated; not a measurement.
{"material": "P4/mmm Ba₂Nb₅O₉(001) on Cmcm InPO₄(112)", "family": "metals on semiconductors and insulators", "design": {"substrate": "InPO4", "film": "Ba2Nb5O9", "fit": 1}, "method": "One abrupt interface between two stoichiometric slabs in vacuum, at 0 K, with the film strained to the substrate. Indices are on the axes of each space group's standard setting. Each crystal was relaxed beforehand in r²SCAN+rVV10 in VASP. The learned potential PET-MAD ranked its faces and endings, and with D3 chose the arrangement, and but for magnetic metals and some other magnets set the film's thinning and inner displacements and each slab's far face, which DFT holds as they are. r²SCAN+rVV10 in our DFT code (PAW, 480 eV, dipole correction) relaxed up to 6 Å on each side of the interface, and the same atoms of each slab alone, for up to three pairs of endings. The values are those of the pair with the highest work of separation less the cost of its two cuts, which is the potential's less what the bare slabs gain in DFT. Band edges are those of the unstrained bulk crystals in HSE06, plus any spin–orbit shift from r²SCAN in VASP, lined up by the atoms' potentials in each slab's middle, and followed to the interface along any field there.", "check_against_measurements": {"summary": "The barriers were compared with published measurements on 249 pairs, whatever face was measured and with a pair's two barriers related by its measured gap, and were 0.45 eV off for electrons and 0.53 for holes (root mean square), with the largest misses on wide gaps. Their differences between two substrates under one metal beat predicting none, though for electrons only narrowly without the gaps of over 5 eV, but those between two metals on one substrate didn't: they were 0.44 eV off against 0.38, though 70% of those measured at 0.2 eV or more had the right sign. The works were compared with those of 62 pairs, mostly from liquid drops on ceramics or glass and then raised by 28% (the median by which the solid metals' calculated surface energies exceed their liquids' measured surface tensions), and were 0.76 J/m² too high on average, most of all on nitrides, SiC and diamond, and their differences were worse than predicting none (1.04 against 0.54 J/m²). The dipole is unchecked. Where two metals' barriers were calculated to differ by 0.65 eV or more, the measured difference was typically a third of that, so a ranking of metals is the calculation's, and may not hold in real contacts. The 25 electron barriers that were calculated at 0.6 eV or less, with 1.5 eV or more for holes, were 0.5 eV too low on average. About a fifth of the library was added after this comparison: most of its magnets, ordered alloys and semimetals, every crystal of over 24 atoms, and those with Pr, Nd or a noble gas. Eleven electron barriers with those metals, seven of them Cr's, were then 0.77 eV off, or 0.43 without Cr on BN, which was 2.2 eV too low. Three more were stopped unfinished.", "properties": {"electron barrier": {"bar": "missed, with an error in a change of substrate of 0.63 eV, against a bar of 0.40 and 1.31 for predicting no change", "least_change_taken_as_resolved": "0.65 eV"}, "hole barrier": {"bar": "missed, with an error in a change of substrate of 0.80 eV, against a bar of 0.40 and 1.71 for predicting no change", "least_change_taken_as_resolved": "0.8 eV"}}, "failed": {"a barrier's change between two metals on one substrate": "an error of 0.44 eV, against a bar of 0.40 and 0.38 for predicting no change", "work of separation": "an error in a change of 1.04 J/m², against a bar of 0.45 and 0.54 for predicting no change"}}, "known_limit": "Against measurements of liquid metals on crystals with a gap, this method's works of separation did worse than predicting no change. They are those of ideal, clean faces, and can be many times the measured ones, above all on diamond, SiC and nitrides.", "warnings": ["Nothing tests how far the two crystals would react in time, or whether this interface could be grown. Other faces, endings or oxygen contents can give very different values."], "caution": "Some of these results are doubtful; see the notes after them.", "substrate": {"formula": "InPO4", "space_group": "Cmcm", "lattice_lengths_A": [5.329, 7.944, 6.783], "face": "(112)", "cells_in_the_ending": 1, "outer_planes_before_relaxing": "O, O₂ at 1.0 Å, PO at 1.3 Å, In₂ at 1.7 Å", "on_the_relaxed_bare_face": "each element's outermost atom lies at a depth of 0.0 Å for O, 0.9 Å for P and 1.5 Å for In", "hse06_gap_eV": 4.53, "r2scan_rvv10_gap_without_spin_orbit_coupling_eV": 3.34, "spin_orbit_coupling_included": true, "bare_ionisation_energy_eV": 9.23, "bare_electron_affinity_eV": 4.7}, "film": {"formula": "Ba2Nb5O9", "space_group": "P4/mmm", "lattice_lengths_A": [4.168, 4.168, 12.203], "face": "(001)", "cells_in_the_ending": 1, "outer_planes_before_relaxing": "BaO, NbO₂ at 2.1 Å", "on_the_relaxed_bare_face": "each element's outermost atom lies at a depth of 0.0 Å for O, 0.1 Å for Ba and 1.9 Å for Nb", "note": "The lattice lengths are the unstrained crystal's, and the bare levels the strained film's.", "bare_work_function_eV": 1.81}, "fit": "6 cells of Ba₂Nb₅O₉(001) on 2 of InPO₄(112), with [120] along [1-10], in 106.7 Å² and 264 atoms; the film is strained by +2.9% and −0.5% in the plane and −0.6% along its normal", "values": {"electron_barrier_eV": 0.16, "hole_barrier_eV": 4.36, "work_of_separation_J_per_m2": 1.63, "shortest_distance_across_A": 2.6, "interface_dipole_eV": -3.06}, "standard_errors": {"electron_barrier_eV": 0.2, "hole_barrier_eV": 0.2, "interface_dipole_eV": 0.2}, "definitions": {"electron_barrier_eV": "The substrate's conduction edge less the Fermi level.", "hole_barrier_eV": "The Fermi level less the substrate's valence edge.", "work_of_separation_J_per_m2": "The energy to part the interface into two relaxed slabs, with the film still strained.", "shortest_distance_across_A": "The shortest distance between an atom of the substrate and one of the film.", "interface_dipole_eV": "How far joining raises the film's levels against the substrate's, from where a common vacuum level puts them.", "standard_errors": "Rough allowances for tied endings, a field in a slab, charge in r²SCAN's bands or a semimetal's gap on the k-mesh. They aren't statistical, and leave out the method's own error."}, "search": ["the learned potential PET-MAD, with D3's dispersion, relaxed 32 placings of 2 pairs of endings, and has a work of separation of 1.98 J/m² for this one", "InPO₄ ends, before relaxing and in one cell of its face, in O, O₂ at 1.0 Å, PO at 1.3 Å, In₂ at 1.7 Å", "Ba₂Nb₅O₉ ends, before relaxing and in one cell of its face, in BaO, NbO₂ at 2.1 Å"], "other_endings": ["in the same DFT with Ba₂Nb₅O₉ ending in NbO₂, Nb₂O at 2.1 Å, which ranks 0.68 J/m² behind: electron barrier 0.35 eV, hole barrier 4.18 eV, dipole −1.83 eV and work of separation 0.95 J/m², with a bare work function of 3.23 eV for Ba₂Nb₅O₉ and Nb–O nearest across (its joined cell's furthest atom, of O, moved 2.07 Å; less sure, for charge in r²SCAN's own bands, a rearranged joined cell, a rearranged bare slab and an unsettled relaxation)"], "bonding": "shortest distance across 2.60 Å (O–O, the film's atom first); contacts within 1.17 times their covalent radii and 0.7 Å of both atoms' shortest: Ba–O 14.1 per nm² at 2.64–3.15 Å, Ba–P 0.9 per nm² at 3.36 Å", "structure": {"cell_A": [[-9.566, 0.0, 0.0], [3.629, -11.152, 0.0], [0.0, 0.0, 44.8]], "symbols": "O O O P O In In O P O O O O O O P O In In O P O O O O O O P O In In O P O O O O O O P O In In O P O O O O O O P O In In O P O O O O O O P O In In O P O O O O O O P O In In O P O O O O O O P O In In O P O O O O O O P O In In O P O O O O O O P O In In O P O O O O O O P O In In O P O O O O O O P O In In O P O O O O O O P O In In O P O O O O O O P O In In O P O O O O O Nb Nb Nb O Nb O O Ba O Nb O O O Ba O O Nb Nb Nb O Nb O O Ba O Nb O O O Ba O O Nb Nb Nb O Nb O O Ba O Nb O O O Ba O O Nb Nb Nb O Nb O O Ba O Nb O O O Ba O O Nb Nb Nb O Nb O O Ba O Nb O O O Ba O O Nb Nb Nb O Nb O O Ba O Nb O O O Ba", "substrate_atoms": 168, "positions_from_the_learned_potential_A": [[-6.9, -5.25, 6.97], [-0.36, -3.31, 6.92], [2.29, -8.83, 7.53], [-6.34, -3.95, 7.66], [-5.23, -0.04, 7.56], [-6.69, -6.96, 8.13], [0.51, -1.77, 8.06], [-7.33, -2.8, 7.83], [2.44, -10.12, 8.4], [-5.81, -4.46, 9.01], [1.06, -10.69, 8.79], [-0.02, -7.28, 8.97], [-6.39, -9.69, 9.67], [2.04, -6.62, 10.07], [-9.09, -1.32, 10.17], [0.55, -7.03, 10.37], [-8.25, -3.62, 10.45], [0.05, -10.41, 10.67], [-6.58, -4.81, 10.88], [-0.06, -5.94, 11.21], [0.61, -2.52, 11.2], [0.53, -8.32, 11.24], [-5.62, -2.96, 11.57], [1.69, -10.99, 11.79], [-8.29, -2.02, 12.46], [-0.97, -10.1, 12.75], [-7.18, -4.73, 12.91], [2.35, -10.53, 13.08], [-6.48, -7.1, 13.1], [-6.6, -2.68, 13.47], [0.0, -8.25, 13.47], [1.7, -9.4, 13.84], [-7.13, -5.97, 13.86], [-6.02, -0.62, 14.04], [0.97, -6.41, 14.19], [-0.12, -3.33, 14.49], [-6.48, -5.53, 15.15], [-7.57, -2.46, 15.44], [-0.58, -8.24, 15.6], [0.53, -2.9, 15.78], [0.12, -10.62, 15.79], [0.0, -6.19, 16.16], [-6.6, -0.61, 16.16], [-0.12, -1.76, 16.53], [-0.53, -9.48, 16.55], [0.58, -4.14, 16.73], [2.78, -9.92, 16.89], [1.7, -6.85, 17.18], [0.12, -9.05, 17.84], [-5.75, -5.97, 18.13], [-7.18, -0.6, 18.29], [-7.22, -6.41, 18.47], [-6.48, -2.98, 18.49], [1.81, -9.7, 18.86], [0.0, -4.13, 18.86], [1.7, -5.28, 19.23], [-7.13, -1.84, 19.24], [2.39, -7.65, 19.42], [-8.6, -2.28, 19.58], [-6.06, -10.36, 19.87], [-6.51, -1.44, 20.57], [0.81, -9.31, 20.76], [-5.2, -4.06, 21.15], [-0.55, -9.92, 21.11], [0.05, -6.53, 21.12], [0.05, -2.0, 21.57], [1.88, -7.49, 21.54], [-6.18, -8.99, 22.03], [-0.58, -5.38, 21.86], [-8.83, -0.03, 22.05], [-6.89, -5.65, 22.26], [-8.1, -2.52, 23.09], [-0.04, -5.15, 23.27], [-6.28, -0.77, 23.22], [1.28, -8.22, 23.46], [-7.37, -1.51, 24.03], [2.02, -9.64, 25.37], [-7.71, -4.87, 24.36], [-1.34, -10.33, 23.84], [-8.41, -0.63, 24.76], [1.06, -8.46, 24.94], [-6.63, -2.27, 25.14], [-0.4, -8.91, 25.17], [1.35, -7.24, 25.8], [-2.11, -5.25, 6.97], [-5.15, -3.31, 6.92], [-2.49, -8.83, 7.53], [-1.55, -3.95, 7.66], [-0.45, -0.04, 7.56], [-1.91, -6.96, 8.13], [-4.27, -1.77, 8.06], [-2.55, -2.8, 7.83], [-2.34, -10.12, 8.4], [-1.03, -4.46, 9.01], [-3.73, -10.69, 8.79], [-4.81, -7.28, 8.97], [-1.6, -9.69, 9.67], [-2.74, -6.62, 10.07], [-4.3, -1.32, 10.17], [-4.23, -7.03, 10.37], [-3.47, -3.62, 10.45], [-4.73, -10.41, 10.67], [-1.8, -4.81, 10.88], [-4.85, -5.94, 11.21], [-4.17, -2.52, 11.2], [-4.25, -8.32, 11.24], [-0.83, -2.96, 11.57], [-3.09, -10.99, 11.79], [-3.51, -2.02, 12.46], [-5.75, -10.1, 12.75], [-2.39, -4.73, 12.91], [-2.43, -10.53, 13.08], [-1.7, -7.1, 13.1], [-1.81, -2.68, 13.47], [-4.78, -8.25, 13.47], [-3.09, -9.4, 13.84], [-2.35, -5.97, 13.86], [-1.23, -0.62, 14.04], [-3.81, -6.41, 14.19], [-4.9, -3.33, 14.49], [-1.7, -5.53, 15.15], [-2.78, -2.46, 15.44], [-5.36, -8.24, 15.6], [-4.25, -2.9, 15.78], [-4.66, -10.62, 15.79], [-4.78, -6.19, 16.16], [-1.81, -0.61, 16.16], [-4.9, -1.76, 16.53], [-5.32, -9.48, 16.55], [-4.2, -4.14, 16.73], [-2.0, -9.92, 16.89], [-3.09, -6.85, 17.18], [-4.66, -9.05, 17.84], [-0.97, -5.97, 18.13], [-2.39, -0.6, 18.29], [-2.43, -6.41, 18.47], [-1.7, -2.98, 18.49], [-2.97, -9.7, 18.86], [-4.78, -4.13, 18.86], [-3.09, -5.28, 19.23], [-2.35, -1.84, 19.24], [-2.39, -7.65, 19.42], [-3.81, -2.28, 19.58], [-1.27, -10.36, 19.87], [-1.71, -1.46, 20.58], [-3.97, -9.35, 20.81], [-0.41, -4.06, 21.04], [-5.36, -9.93, 21.12], [-4.78, -6.52, 21.36], [-4.76, -1.96, 21.57], [-2.96, -7.51, 21.5], [-1.38, -8.99, 22.04], [-5.35, -5.31, 22.1], [-3.95, -0.01, 22.02], [-2.09, -5.67, 22.06], [-3.53, -2.48, 23.19], [-4.8, -5.02, 23.48], [-1.45, -1.01, 23.4], [-3.11, -7.72, 23.65], [-2.69, -1.61, 24.14], [-2.92, -9.76, 25.09], [-2.13, -5.64, 24.48], [3.35, -10.42, 23.87], [-3.56, -0.47, 24.75], [-3.72, -8.45, 24.85], [-2.28, -2.44, 25.36], [-5.2, -8.77, 24.64], [-3.63, -7.6, 26.1], [-3.66, -8.42, 37.88], [-6.38, -0.06, 37.87], [-4.64, -10.28, 37.76], [-3.66, -8.43, 35.83], [-6.38, -0.06, 35.83], [-1.76, -9.35, 35.73], [-4.65, -10.28, 33.79], [-3.66, -8.42, 33.67], [-6.38, -0.06, 33.67], [-1.83, -9.32, 31.77], [-4.55, -10.21, 31.69], [-4.86, -10.28, 29.71], [-3.6, -8.31, 29.73], [-6.4, -0.1, 29.79], [-4.53, -10.21, 27.88], [-1.85, -9.11, 27.52], [-5.47, -2.85, 37.88], [-4.56, -5.63, 37.87], [-6.45, -4.7, 37.76], [-5.47, -2.85, 35.83], [-4.56, -5.64, 35.83], [-3.57, -3.78, 35.73], [-6.46, -4.71, 33.79], [-5.47, -2.85, 33.67], [-4.57, -5.64, 33.67], [-3.66, -3.77, 31.74], [-6.45, -4.82, 31.65], [-6.48, -4.54, 29.61], [-5.59, -2.88, 29.77], [-4.53, -5.63, 29.76], [-6.4, -4.85, 27.78], [-4.65, -3.76, 25.79], [0.3, -0.99, 37.88], [1.21, -3.78, 37.87], [-0.68, -2.84, 37.76], [0.3, -0.99, 35.83], [1.21, -3.78, 35.83], [-7.37, -1.92, 35.73], [-0.69, -2.85, 33.79], [0.3, -0.99, 33.67], [1.21, -3.78, 33.67], [-7.42, -1.91, 31.76], [-0.57, -2.77, 31.67], [-0.9, -2.85, 29.69], [-9.24, -0.87, 29.79], [-8.27, -3.84, 29.72], [-0.43, -2.74, 27.89], [-7.6, -1.61, 27.45], [0.14, -10.28, 37.88], [-2.58, -1.92, 37.87], [-4.48, -0.98, 37.76], [0.14, -10.29, 35.83], [-2.58, -1.92, 35.83], [-1.59, -0.06, 35.73], [-4.48, -0.99, 33.79], [0.14, -10.28, 33.67], [-2.59, -1.92, 33.67], [-1.68, -0.06, 31.76], [-4.51, -1.14, 31.7], [-4.66, -0.86, 29.7], [-0.05, -10.41, 29.89], [-2.51, -1.87, 29.74], [-4.61, -1.07, 27.84], [-2.14, -0.45, 27.21], [2.12, -6.56, 37.88], [3.02, -9.35, 37.87], [1.13, -8.42, 37.76], [2.11, -6.57, 35.83], [3.03, -9.35, 35.83], [-5.55, -7.5, 35.73], [1.13, -8.42, 33.79], [2.12, -6.57, 33.67], [3.02, -9.35, 33.67], [-5.61, -7.47, 31.75], [1.2, -8.53, 31.71], [1.02, -8.31, 29.72], [2.0, -6.67, 29.62], [-6.46, -9.3, 29.8], [1.02, -8.91, 28.0], [-6.03, -7.81, 27.22], [-1.68, -4.71, 37.88], [-0.77, -7.49, 37.87], [-2.66, -6.56, 37.76], [-1.68, -4.71, 35.83], [-0.77, -7.5, 35.83], [0.22, -5.64, 35.73], [-2.67, -6.57, 33.79], [-1.68, -4.71, 33.67], [-0.77, -7.5, 33.67], [0.2, -5.59, 31.75], [-2.59, -6.51, 31.69], [-2.86, -6.54, 29.7], [-1.6, -4.59, 29.86], [-0.71, -7.58, 29.88], [-2.19, -6.47, 28.0], [0.17, -5.44, 27.5]], "relaxed_positions_A": [[-6.9, -5.25, 6.97], [-0.36, -3.31, 6.92], [2.29, -8.83, 7.53], [-6.34, -3.95, 7.66], [-5.23, -0.04, 7.56], [-6.69, -6.96, 8.13], [0.51, -1.77, 8.06], [-7.33, -2.8, 7.83], [2.44, -10.12, 8.4], [-5.81, -4.46, 9.01], [1.06, -10.69, 8.79], [-0.02, -7.28, 8.97], [-6.39, -9.69, 9.67], [2.04, -6.62, 10.07], [-9.09, -1.32, 10.17], [0.55, -7.03, 10.37], [-8.25, -3.62, 10.45], [0.05, -10.41, 10.67], [-6.58, -4.81, 10.88], [-0.06, -5.94, 11.21], [0.61, -2.52, 11.2], [0.53, -8.32, 11.24], [-5.62, -2.96, 11.57], [1.69, -10.99, 11.79], [-8.29, -2.02, 12.46], [-0.97, -10.1, 12.75], [-7.18, -4.73, 12.91], [2.35, -10.53, 13.08], [-6.48, -7.1, 13.1], [-6.6, -2.68, 13.47], [0.0, -8.25, 13.47], [1.7, -9.4, 13.84], [-7.13, -5.97, 13.86], [-6.02, -0.62, 14.04], [0.97, -6.41, 14.19], [-0.12, -3.33, 14.49], [-6.48, -5.53, 15.15], [-7.57, -2.46, 15.44], [-0.58, -8.24, 15.6], [0.53, -2.9, 15.78], [0.12, -10.62, 15.79], [0.0, -6.19, 16.16], [-6.6, -0.61, 16.16], [-0.12, -1.76, 16.53], [-0.53, -9.48, 16.55], [0.58, -4.14, 16.73], [2.78, -9.92, 16.89], [1.7, -6.85, 17.18], [0.12, -9.05, 17.84], [-5.75, -5.97, 18.13], [-7.18, -0.6, 18.29], [-7.22, -6.41, 18.47], [-6.48, -2.98, 18.49], [1.81, -9.7, 18.86], [0.0, -4.13, 18.86], [1.7, -5.28, 19.23], [-7.13, -1.84, 19.24], [2.39, -7.65, 19.42], [-8.6, -2.28, 19.58], [-6.06, -10.36, 19.87], [-6.48, -1.44, 20.55], [0.81, -9.32, 20.73], [-5.22, -4.08, 21.11], [-0.54, -9.94, 21.11], [0.07, -6.54, 21.17], [0.02, -2.03, 21.66], [1.87, -7.53, 21.58], [-6.16, -8.99, 22.02], [-0.56, -5.38, 21.91], [-8.8, -0.04, 22.04], [-6.86, -5.69, 22.24], [-8.02, -2.57, 23.07], [-0.05, -5.11, 23.31], [-6.17, -0.88, 23.24], [1.22, -8.35, 23.4], [-7.29, -1.61, 24.06], [2.06, -9.69, 25.34], [-7.62, -4.92, 24.37], [-1.26, -10.37, 23.87], [-8.32, -0.69, 24.75], [1.09, -8.51, 24.92], [-6.58, -2.38, 25.18], [-0.36, -8.96, 25.22], [1.43, -7.24, 25.68], [-2.11, -5.25, 6.97], [-5.15, -3.31, 6.92], [-2.49, -8.83, 7.53], [-1.55, -3.95, 7.66], [-0.45, -0.04, 7.56], [-1.91, -6.96, 8.13], [-4.27, -1.77, 8.06], [-2.55, -2.8, 7.83], [-2.34, -10.12, 8.4], [-1.03, -4.46, 9.01], [-3.73, -10.69, 8.79], [-4.81, -7.28, 8.97], [-1.6, -9.69, 9.67], [-2.74, -6.62, 10.07], [-4.3, -1.32, 10.17], [-4.23, -7.03, 10.37], [-3.47, -3.62, 10.45], [-4.73, -10.41, 10.67], [-1.8, -4.81, 10.88], [-4.85, -5.94, 11.21], [-4.17, -2.52, 11.2], [-4.25, -8.32, 11.24], [-0.83, -2.96, 11.57], [-3.09, -10.99, 11.79], [-3.51, -2.02, 12.46], [-5.75, -10.1, 12.75], [-2.39, -4.73, 12.91], [-2.43, -10.53, 13.08], [-1.7, -7.1, 13.1], [-1.81, -2.68, 13.47], [-4.78, -8.25, 13.47], [-3.09, -9.4, 13.84], [-2.35, -5.97, 13.86], [-1.23, -0.62, 14.04], [-3.81, -6.41, 14.19], [-4.9, -3.33, 14.49], [-1.7, -5.53, 15.15], [-2.78, -2.46, 15.44], [-5.36, -8.24, 15.6], [-4.25, -2.9, 15.78], [-4.66, -10.62, 15.79], [-4.78, -6.19, 16.16], [-1.81, -0.61, 16.16], [-4.9, -1.76, 16.53], [-5.32, -9.48, 16.55], [-4.2, -4.14, 16.73], [-2.0, -9.92, 16.89], [-3.09, -6.85, 17.18], [-4.66, -9.05, 17.84], [-0.97, -5.97, 18.13], [-2.39, -0.6, 18.29], [-2.43, -6.41, 18.47], [-1.7, -2.98, 18.49], [-2.97, -9.7, 18.86], [-4.78, -4.13, 18.86], [-3.09, -5.28, 19.23], [-2.35, -1.84, 19.24], [-2.39, -7.65, 19.42], [-3.81, -2.28, 19.58], [-1.27, -10.36, 19.87], [-1.69, -1.46, 20.56], [-3.96, -9.37, 20.79], [-0.4, -4.07, 21.04], [-5.36, -9.94, 21.12], [-4.76, -6.54, 21.28], [-4.79, -2.0, 21.64], [-2.94, -7.54, 21.53], [-1.37, -9.01, 22.04], [-5.33, -5.35, 22.06], [-3.93, -0.03, 21.99], [-2.08, -5.67, 22.04], [-3.41, -2.54, 23.13], [-4.74, -5.06, 23.42], [-1.35, -1.1, 23.39], [-3.11, -7.67, 23.63], [-2.62, -1.68, 24.14], [-2.9, -9.78, 25.0], [-2.53, -5.46, 24.39], [3.42, -10.5, 23.92], [-3.49, -0.52, 24.69], [-3.71, -8.47, 24.81], [-2.21, -2.47, 25.37], [-5.18, -8.8, 24.55], [-3.64, -7.64, 26.07], [-3.7, -8.43, 37.83], [-6.42, -0.07, 37.83], [-4.68, -10.29, 37.71], [-3.7, -8.44, 35.78], [-6.42, -0.07, 35.78], [-1.8, -9.36, 35.69], [-4.69, -10.29, 33.75], [-3.7, -8.43, 33.62], [-6.42, -0.07, 33.62], [-1.85, -9.33, 31.73], [-4.6, -10.23, 31.63], [-4.86, -10.26, 29.66], [-3.68, -8.32, 29.65], [-6.42, -0.09, 29.67], [-4.61, -10.23, 27.79], [-1.91, -9.15, 27.56], [-5.51, -2.86, 37.83], [-4.6, -5.64, 37.83], [-6.49, -4.71, 37.71], [-5.51, -2.86, 35.78], [-4.6, -5.65, 35.78], [-3.61, -3.79, 35.69], [-6.5, -4.72, 33.75], [-5.51, -2.86, 33.62], [-4.61, -5.65, 33.62], [-3.68, -3.78, 31.72], [-6.49, -4.79, 31.6], [-6.55, -4.59, 29.59], [-5.64, -2.88, 29.65], [-4.58, -5.63, 29.68], [-6.47, -4.88, 27.73], [-4.56, -3.52, 26.43], [0.26, -1.0, 37.83], [1.17, -3.78, 37.83], [-0.72, -2.85, 37.71], [0.26, -1.0, 35.78], [1.17, -3.79, 35.78], [-7.41, -1.93, 35.69], [-0.73, -2.86, 33.75], [0.26, -1.0, 33.62], [1.17, -3.79, 33.62], [-7.46, -1.91, 31.73], [-0.63, -2.79, 31.63], [-0.91, -2.86, 29.66], [-9.3, -0.87, 29.72], [-8.34, -3.83, 29.67], [-0.49, -2.75, 27.84], [-7.68, -1.65, 27.52], [0.1, -10.29, 37.83], [-2.62, -1.93, 37.83], [-4.52, -0.99, 37.71], [0.1, -10.3, 35.78], [-2.62, -1.93, 35.78], [-1.63, -0.07, 35.69], [-4.52, -1.0, 33.75], [0.1, -10.29, 33.62], [-2.63, -1.93, 33.62], [-1.69, -0.07, 31.73], [-4.56, -1.11, 31.62], [-4.66, -0.91, 29.64], [-0.05, -10.4, 29.76], [-2.58, -1.9, 29.68], [-4.57, -1.14, 27.74], [-2.08, -0.34, 27.32], [2.08, -6.57, 37.83], [2.98, -9.36, 37.83], [1.09, -8.43, 37.71], [2.07, -6.58, 35.78], [2.99, -9.36, 35.78], [-5.59, -7.51, 35.69], [1.09, -8.43, 33.75], [2.08, -6.58, 33.62], [2.98, -9.36, 33.62], [-5.64, -7.48, 31.73], [1.14, -8.53, 31.65], [0.99, -8.34, 29.68], [1.96, -6.64, 29.6], [-6.52, -9.3, 29.73], [1.03, -8.84, 27.9], [-6.0, -7.73, 27.29], [-1.72, -4.71, 37.83], [-0.81, -7.5, 37.83], [-2.7, -6.57, 37.71], [-1.72, -4.72, 35.78], [-0.81, -7.5, 35.78], [0.18, -5.65, 35.69], [-2.71, -6.57, 33.75], [-1.72, -4.72, 33.62], [-0.81, -7.5, 33.62], [0.16, -5.61, 31.73], [-2.65, -6.53, 31.63], [-2.89, -6.53, 29.65], [-1.66, -4.61, 29.78], [-0.75, -7.57, 29.79], [-2.25, -6.47, 27.93], [0.1, -5.47, 27.52]], "largest_force_eV_per_A": 0.077}, "notes_on_the_results": {"warnings": ["The Fermi level has reached r²SCAN's own conduction band, whose carriers hold it back, so the barriers are less sure. The edges are read just behind the relaxed atoms.", "The joined cell has rearranged, moving an atom of O in InPO₄ by 1.5 Å and an atom of Ba in Ba₂Nb₅O₉ by 1.5 Å, and another search could end elsewhere.", "The crystals have begun to react or mix, and the values include that. These atoms have lost at least half of their shortest bonds to their own crystal, and are bonded to the other: 1 In of InPO₄ (from O to Ba) and 1 Ba of Ba₂Nb₅O₉ (from O to O).", "Alone, the slab of InPO₄ has rearranged, moving an atom of O by 1.8 Å. Its bare levels are that slab's, and the work is measured against it."]}, "run_times": ["structure search with the learned potential PET-MAD and D3 (264 atoms): 896 s on 16 vCPUs (Intel Xeon).", "r²SCAN+rVV10 potentials and edges of a bulk crystal in our DFT code (12 atoms): 8 s on 16 vCPUs (AMD EPYC).", "HSE06 band edges of a bulk crystal in our DFT code (12 atoms): 18 s on 16 vCPUs (AMD EPYC).", "r²SCAN+rVV10 relaxation of a slab in our DFT code, 2 runs (168 to 264 atoms): 225 to 822 s each on 16 vCPUs (AMD EPYC, Intel Xeon).", "r²SCAN+rVV10 single point of a slab in our DFT code (264 atoms): 335 s on 60 vCPUs (Intel Xeon).", "r²SCAN+rVV10 single point of a slab in our DFT code (168 atoms): 218 s on 16 vCPUs (AMD EPYC).", "r²SCAN+rVV10 relaxation of a slab in our DFT code, 5 runs (96 to 264 atoms): 309 to 13,154 s each on 16 vCPUs (Intel Xeon).", "r²SCAN+rVV10 single point of a slab in our DFT code, 2 runs (96 atoms): 638 to 832 s each on 16 vCPUs (Intel Xeon).", "r²SCAN+rVV10 single point of a slab in our DFT code (264 atoms): 2,127 s on 60 vCPUs (Intel Xeon)."]}